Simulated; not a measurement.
{"series": "The cleavage of hcp crystals on (0 0 0 1), with Ti on their sites, 1 in 4 cells", "what_changes": "the crystal", "about": "These values are gathered from the members' own records, and the series may have further members that aren't given here. A pair of members is compared in the methods that have both. The methods disagree on it if two put it in opposite orders, each by more than any stated margin, and it's otherwise too close to tell if one is within that margin. Signs are counted likewise. A percentage is null where the mean size is within the margin. Agreement between methods doesn't show that they're right.", "quantities": [{"quantity": "the change in the relaxed work of separation, in eV for each guest", "methods_and_checks": [{"for": ["Co"], "about": "The work of separation is the energy to part the crystal at a cut, per unit area, and so is the sum of the two new faces' energies. The rigid one moves the two sides apart with no atom relaxed, and the traction is its slope with the opening. The relaxed work's change for each guest is the guest's energy on the new face less that in the crystal, which is the segregation energy in Rice and Wang's theory of embrittlement. A negative one weakens the crystal. The number of guests is fixed, as in a fast fracture, and every cell is neutral. PBEsol relaxed a member in VASP 6.6.1 (a patched build), and any other functional is a single point on its structures, strained to its own lattice but for HSE06 and r²SCAN+rVV10. On the cases calculated so far, the main method missed its check against published measurements, most of them taken from abstracts or at second hand: against solutes' measured enthalpies of segregation to elements' surfaces, the sign was right in 63 of 69. The size was off by 85% (0.33 eV) at the median of 30, and typically 1.7 times the measured one, and the order was right in 87% of the pairs whose measurements differ by over 30%."}, {"for": ["Ru"], "about": "The work of separation is the energy to part the crystal at a cut, per unit area, and so is the sum of the two new faces' energies. The rigid one moves the two sides apart with no atom relaxed, and the traction is its slope with the opening. The relaxed work's change for each guest is the guest's energy on the new face less that in the crystal, which is the segregation energy in Rice and Wang's theory of embrittlement. A negative one weakens the crystal. The number of guests is fixed, as in a fast fracture, and every cell is neutral. r²SCAN relaxed a member in VASP 6.6.1 (a patched build), and any other functional is a single point on its structures, strained to its own lattice but for HSE06 and r²SCAN+rVV10. On the cases calculated so far, the main method missed its check against published measurements, most of them taken from abstracts or at second hand: against solutes' measured enthalpies of segregation to elements' surfaces, the sign was right in 63 of 69. The size was off by 85% (0.33 eV) at the median of 30, and typically 1.7 times the measured one, and the order was right in 87% of the pairs whose measurements differ by over 30%."}], "members": [{"member": "Co", "PBEsol": -0.14, "r2SCAN": -0.12, "RPBE": -0.06, "r2SCAN+rVV10": -0.15}, {"member": "Ru", "r2SCAN": -0.21, "PBEsol": -0.29, "RPBE": -0.18, "r2SCAN+rVV10": -0.26}], "agreement": {"margin": 0.03, "all methods": {"on_each_member's_sign": {"agree": 2, "disagree": 0}, "on_each_pair's_order": {"agree": 1, "disagree": 0}}, "r2SCAN against PBEsol": {"on_each_member's_sign": {"agree": 2, "disagree": 0}, "on_each_pair's_order": {"agree": 1, "disagree": 0}, "mean_difference": 0.05, "mean_absolute_difference_as_percent_of_the_mean_size": 23.3, "mean_absolute_difference_in_changes_between_members_as_percent_of_their_mean_size": 40.0}, "RPBE against PBEsol": {"on_each_member's_sign": {"agree": 2, "disagree": 0}, "on_each_pair's_order": {"agree": 1, "disagree": 0}, "mean_difference": 0.095, "mean_absolute_difference_as_percent_of_the_mean_size": 44.2, "mean_absolute_difference_in_changes_between_members_as_percent_of_their_mean_size": 20.0}, "r2SCAN+rVV10 against PBEsol": {"on_each_member's_sign": {"agree": 2, "disagree": 0}, "on_each_pair's_order": {"agree": 1, "disagree": 0}, "mean_difference": 0.01, "mean_absolute_difference_as_percent_of_the_mean_size": 9.3, "mean_absolute_difference_in_changes_between_members_as_percent_of_their_mean_size": 26.7}}}, {"quantity": "the change in the peak of the rigid traction, in per cent", "methods_and_checks": [{"for": ["Co"], "about": "The work of separation is the energy to part the crystal at a cut, per unit area, and so is the sum of the two new faces' energies. The rigid one moves the two sides apart with no atom relaxed, and the traction is its slope with the opening. The relaxed work's change for each guest is the guest's energy on the new face less that in the crystal, which is the segregation energy in Rice and Wang's theory of embrittlement. A negative one weakens the crystal. The number of guests is fixed, as in a fast fracture, and every cell is neutral. PBEsol relaxed a member in VASP 6.6.1 (a patched build), and any other functional is a single point on its structures, strained to its own lattice but for HSE06 and r²SCAN+rVV10. On the cases calculated so far, the main method missed its check against published measurements, most of them taken from abstracts or at second hand: against solutes' measured enthalpies of segregation to elements' surfaces, the sign was right in 63 of 69. The size was off by 85% (0.33 eV) at the median of 30, and typically 1.7 times the measured one, and the order was right in 87% of the pairs whose measurements differ by over 30%."}, {"for": ["Ru"], "about": "The work of separation is the energy to part the crystal at a cut, per unit area, and so is the sum of the two new faces' energies. The rigid one moves the two sides apart with no atom relaxed, and the traction is its slope with the opening. The relaxed work's change for each guest is the guest's energy on the new face less that in the crystal, which is the segregation energy in Rice and Wang's theory of embrittlement. A negative one weakens the crystal. The number of guests is fixed, as in a fast fracture, and every cell is neutral. r²SCAN relaxed a member in VASP 6.6.1 (a patched build), and any other functional is a single point on its structures, strained to its own lattice but for HSE06 and r²SCAN+rVV10. On the cases calculated so far, the main method missed its check against published measurements, most of them taken from abstracts or at second hand: against solutes' measured enthalpies of segregation to elements' surfaces, the sign was right in 63 of 69. The size was off by 85% (0.33 eV) at the median of 30, and typically 1.7 times the measured one, and the order was right in 87% of the pairs whose measurements differ by over 30%."}], "members": [{"member": "Co", "PBEsol": -3.6, "r2SCAN": -3.8, "RPBE": -3.1, "r2SCAN+rVV10": -3.8}, {"member": "Ru", "r2SCAN": -4.6, "PBEsol": -5.1, "RPBE": -5.1, "r2SCAN+rVV10": -4.6}], "agreement": {"margin": 1.0, "all methods": {"on_each_member's_sign": {"agree": 2, "disagree": 0}, "on_each_pair's_order": {"agree": 0, "disagree": 0, "too_close_to_tell": 1}}, "r2SCAN against PBEsol": {"on_each_member's_sign": {"agree": 2, "disagree": 0}, "on_each_pair's_order": {"agree": 0, "disagree": 0, "too_close_to_tell": 1}, "mean_difference": 0.15, "mean_absolute_difference_as_percent_of_the_mean_size": 8.0, "mean_absolute_difference_in_changes_between_members_as_percent_of_their_mean_size": 46.7}, "RPBE against PBEsol": {"on_each_member's_sign": {"agree": 2, "disagree": 0}, "on_each_pair's_order": {"agree": 1, "disagree": 0}, "mean_difference": 0.25, "mean_absolute_difference_as_percent_of_the_mean_size": 5.7, "mean_absolute_difference_in_changes_between_members_as_percent_of_their_mean_size": 33.3}, "r2SCAN+rVV10 against PBEsol": {"on_each_member's_sign": {"agree": 2, "disagree": 0}, "on_each_pair's_order": {"agree": 0, "disagree": 0, "too_close_to_tell": 1}, "mean_difference": 0.15, "mean_absolute_difference_as_percent_of_the_mean_size": 8.0, "mean_absolute_difference_in_changes_between_members_as_percent_of_their_mean_size": 46.7}}}]}